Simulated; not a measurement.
{"series": "Paramagnetic pairs with N on a site of C in 4H-SiC, at the charge +1", "what_changes": "its partner (a small v is a vacancy)", "about": "These values are gathered from the members' own records, and the series may have further members that aren't given here. A pair of members is compared in the methods that have both. The methods disagree on it if two put it in opposite orders, each by more than any stated margin, and it's otherwise too close to tell if one is within that margin. Signs are counted likewise. A percentage is null where the mean size is within the margin. Agreement between methods doesn't show that they're right.", "quantities": [{"quantity": "the principal hyperfine coupling of ¹³C, for the shell and along the axis where it's largest in HSE06, in MHz", "methods_and_checks": ["These are calculated by DFT in VASP, in HSE06, a dielectric-dependent PBE0, r²SCAN and PBEsol, all at HSE06's static structure, with no spin–orbit coupling. Even in the hybrids, a small isotropic part can be off by tens of per cent or more for that reason, as each record's tests on radicals show. Each cell has one k-point. For the same spin density a coupling goes as 1/S. Against measured couplings, HSE06's median error in size was 7% for nuclei other than transition-metal guests' own, which passed our check, and 39% for those, which missed it: d³ and d⁵ ions were too small, and the d⁷ and d⁸ ions of Co, Ni and Cu too large."], "members": [{"member": "As_Si, S = 1/2", "note": "on the hexagonal site of C and the quasi-cubic site of Si. In PBEsol this coupling differs between the one k-point and a mesh by 13% of the larger.", "HSE06": 23.6, "DD-PBE0": 22.9, "r²SCAN": 28.8, "PBEsol": 20.6}, {"member": "B_C, S = 1/2", "note": "on the hexagonal site of C and the quasi-cubic site of C", "HSE06": 38.1, "DD-PBE0": 35.1, "r²SCAN": 43.8, "PBEsol": 27.8}, {"member": "Cl_C, S = 1/2", "note": "on the hexagonal site of C and the hexagonal site of C. In PBEsol this coupling differs between the one k-point and a mesh by 19% of the larger.", "HSE06": 33.8, "DD-PBE0": 33.5, "r²SCAN": 36.9, "PBEsol": 32.4}, {"member": "F_C, S = 1/2", "note": "on the hexagonal site of C and the quasi-cubic site of C; never the lowest charge", "HSE06": 41.3, "DD-PBE0": 39.3, "r²SCAN": 46.7, "PBEsol": 35.0}, {"member": "F_i, S = 1/2", "note": "on the quasi-cubic site of C; never the lowest charge", "HSE06": 41.4, "DD-PBE0": 40.1, "r²SCAN": 45.1, "PBEsol": 35.7}, {"member": "H_i, S = 1/2", "note": "on the quasi-cubic site of C; never the lowest charge", "HSE06": 37.6, "DD-PBE0": 36.0, "r²SCAN": 42.7, "PBEsol": 32.6}, {"member": "Mg_Si, S = 1", "note": "on the hexagonal site of C and the quasi-cubic site of Si. In PBEsol this coupling differs between the one k-point and a mesh by 11% of the larger.", "HSE06": 60.9, "DD-PBE0": 53.7, "r²SCAN": 66.8, "PBEsol": 38.2}, {"member": "N_i, S = 1/2", "note": "on the quasi-cubic site of C", "HSE06": 192.0, "DD-PBE0": 183.0, "r²SCAN": 247.0, "PBEsol": 159.0}, {"member": "P_C, S = 1/2", "note": "on the hexagonal site of C and the hexagonal site of C; its one k-point may be rough. In PBEsol this coupling differs between the one k-point and a mesh by 20% of the larger.", "HSE06": 60.5, "DD-PBE0": 59.2, "r²SCAN": 63.4, "PBEsol": 55.7}], "agreement": {"margin": 1.0, "all methods": {"on_each_member's_sign": {"agree": 9, "disagree": 0}, "on_each_pair's_order": {"agree": 31, "disagree": 3, "too_close_to_tell": 2}}, "DD-PBE0 against HSE06": {"on_each_member's_sign": {"agree": 9, "disagree": 0}, "on_each_pair's_order": {"agree": 33, "disagree": 0, "too_close_to_tell": 3}, "mean_difference": -2.93, "mean_absolute_difference_as_percent_of_the_mean_size": 5.0, "mean_absolute_difference_in_changes_between_members_as_percent_of_their_mean_size": 7.3}, "r²SCAN against HSE06": {"on_each_member's_sign": {"agree": 9, "disagree": 0}, "on_each_pair's_order": {"agree": 33, "disagree": 0, "too_close_to_tell": 3}, "mean_difference": 10.2, "mean_absolute_difference_as_percent_of_the_mean_size": 17.4, "mean_absolute_difference_in_changes_between_members_as_percent_of_their_mean_size": 27.5}, "PBEsol against HSE06": {"on_each_member's_sign": {"agree": 9, "disagree": 0}, "on_each_pair's_order": {"agree": 31, "disagree": 1, "too_close_to_tell": 4}, "mean_difference": -10.2, "mean_absolute_difference_as_percent_of_the_mean_size": 17.4, "mean_absolute_difference_in_changes_between_members_as_percent_of_their_mean_size": 24.6}}}, {"quantity": "the principal hyperfine coupling of ²⁹Si, for the shell and along the axis where it's largest in HSE06, in MHz", "methods_and_checks": ["These are calculated by DFT in VASP, in HSE06, a dielectric-dependent PBE0, r²SCAN and PBEsol, all at HSE06's static structure, with no spin–orbit coupling. Even in the hybrids, a small isotropic part can be off by tens of per cent or more for that reason, as each record's tests on radicals show. Each cell has one k-point. For the same spin density a coupling goes as 1/S. Against measured couplings, HSE06's median error in size was 7% for nuclei other than transition-metal guests' own, which passed our check, and 39% for those, which missed it: d³ and d⁵ ions were too small, and the d⁷ and d⁸ ions of Co, Ni and Cu too large."], "members": [{"member": "As_Si, S = 1/2", "note": "on the hexagonal site of C and the quasi-cubic site of Si. In PBEsol this coupling differs between the one k-point and a mesh by 20% of the larger.", "HSE06": -34.5, "DD-PBE0": -34.2, "r²SCAN": -35.7, "PBEsol": -33.5}, {"member": "B_C, S = 1/2", "note": "on the hexagonal site of C and the quasi-cubic site of C. In PBEsol this coupling differs between the one k-point and a mesh by 11% of the larger.", "HSE06": -67.8, "DD-PBE0": -61.4, "r²SCAN": -60.8, "PBEsol": -54.0}, {"member": "Cl_C, S = 1/2", "note": "on the hexagonal site of C and the hexagonal site of C", "HSE06": -181.0, "DD-PBE0": -168.0, "r²SCAN": -196.0}, {"member": "F_C, S = 1/2", "note": "on the hexagonal site of C and the quasi-cubic site of C; never the lowest charge", "HSE06": -515.0, "DD-PBE0": -483.0, "r²SCAN": -552.0, "PBEsol": -405.0}, {"member": "F_i, S = 1/2", "note": "on the quasi-cubic site of C; never the lowest charge. In PBEsol this coupling differs between the one k-point and a mesh by 30% of the larger.", "HSE06": -21.5, "DD-PBE0": -21.2, "r²SCAN": -19.9, "PBEsol": -16.6}, {"member": "H_i, S = 1/2", "note": "on the quasi-cubic site of C; never the lowest charge", "HSE06": -44.5, "DD-PBE0": -46.4, "r²SCAN": -45.7, "PBEsol": -50.4}, {"member": "Mg_Si, S = 1", "note": "on the hexagonal site of C and the quasi-cubic site of Si", "HSE06": 14.1, "DD-PBE0": 12.5, "r²SCAN": 13.2, "PBEsol": 8.74}, {"member": "N_i, S = 1/2", "note": "on the quasi-cubic site of C", "HSE06": -109.0, "DD-PBE0": -110.0, "r²SCAN": -113.0, "PBEsol": -114.0}, {"member": "P_C, S = 1/2", "note": "on the hexagonal site of C and the hexagonal site of C; its one k-point may be rough. In PBEsol this coupling differs between the one k-point and a mesh by 25% of the larger.", "HSE06": -143.0, "DD-PBE0": -132.0, "r²SCAN": -149.0, "PBEsol": -107.0}]}]}